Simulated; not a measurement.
{"material": "Fm-3m PbS(100) on Fd-3m Si(100)", "family": "junctions of semiconductors and insulators", "design": {"substrate": "Si", "film": "PbS", "fit": 1}, "method": "One abrupt interface between two stoichiometric slabs in vacuum, at 0 K, with the film strained to the substrate. Indices are on the axes of each space group's standard setting. Each crystal was relaxed beforehand in r²SCAN+rVV10 in VASP. The learned potential PET-MAD ranked its faces and endings, and with D3 chose the arrangement, and but for magnetic metals and some other magnets set the film's thinning and inner displacements and each slab's far face, which DFT holds as they are. r²SCAN+rVV10 in our DFT code (PAW, 480 eV, dipole correction) relaxed up to 6 Å on each side of the interface, and the same atoms of each slab alone, for up to three pairs of endings. The values are those of the pair with the highest work of separation less the cost of its two cuts, which is the potential's less what the bare slabs gain in DFT. Band edges are those of the unstrained bulk crystals in HSE06, plus any spin–orbit shift, lined up by the atoms' potentials in each slab's middle, and followed to the interface along any field there. The spin–orbit shifts of PbS are HSE06's own, on that build. They're how far the whole zone's edges move, against the mean potential, when the coupling is turned on.", "check_against_measurements": {"summary": "The valence offsets were compared with published measurements on 103 pairs, whatever face was measured, and the conduction offsets on 40, many of them derived from measured gaps. They were 0.91 and 0.93 eV off (root mean square). Half of the valence offsets were within 0.38 eV, but 19 missed by over 1 eV, and the worst by 3.9 eV. Sorted afterwards, those with a face that is said to be made neutral by a partly filled plane, or with a warning of a field, did no better than predicting no change, and those with a gap of over 6 eV were about 1.2 eV off. The work and the dipole are unchecked. About a fifth of the library was added after this comparison: most of its magnets, ordered alloys and semimetals, every crystal of over 24 atoms, and those with Pr, Nd or a noble gas.", "properties": {"valence offset": {"bar": "missed, with a mean error in a change of 0.92 eV, against a bar of 0.35 and 1.76 for predicting no change", "least_change_taken_as_resolved": "0.95 eV"}, "conduction offset": {"bar": "missed, with a mean error in a change of 0.70 eV, against a bar of 0.35 and 1.42 for predicting no change", "least_change_taken_as_resolved": "0.95 eV"}}}, "known_limit": "Our DFT code often warns that a k-mesh, which is shifted off Γ, lacks the crystal's symmetry. For 107 bulk crystals with that warning, the HSE06 gaps were within 0.1 eV of VASP's. Its effect on the slabs is untested.", "warnings": ["Nothing tests how far the two crystals would react in time, or whether this interface could be grown. Other faces, endings or oxygen contents can give very different values."], "caution": "Some of these results are doubtful; see the notes after them.", "substrate": {"formula": "Si", "space_group": "Fd-3m", "lattice_lengths_A": [5.431, 5.431, 5.431], "face": "(100)", "cells_in_the_ending": 1, "outer_planes_before_relaxing": "Si, Si at 1.4 Å, Si at 2.7 Å", "hse06_gap_eV": 1.12, "r2scan_rvv10_gap_without_spin_orbit_coupling_eV": 0.72, "spin_orbit_coupling_included": false, "bare_ionisation_energy_eV": null, "bare_electron_affinity_eV": null}, "film": {"formula": "PbS", "space_group": "Fm-3m", "lattice_lengths_A": [5.944, 5.944, 5.944], "face": "(100)", "cells_in_the_ending": 1, "outer_planes_before_relaxing": "PbS, PbS at 3.0 Å", "on_the_relaxed_bare_face": "each element's outermost atom lies at a depth of 0.0 Å for Pb and 0.0 Å for S", "note": "The lattice lengths are the unstrained crystal's, and the bare levels the strained film's.", "hse06_gap_eV": 0.3, "r2scan_rvv10_gap_without_spin_orbit_coupling_eV": 0.59, "spin_orbit_coupling_included": true, "bare_ionisation_energy_eV": 4.51, "bare_electron_affinity_eV": 4.21}, "fit": "4 cells of PbS(100) on 5 of Si(100), with [01-1] along [01-3], in 73.7 Å² and 159 atoms; the film is strained by +2.1% and +2.1% in the plane and −0.5% along its normal", "values": {"valence_offset_eV": 0.19, "conduction_offset_eV": -0.62, "work_of_separation_J_per_m2": null, "shortest_distance_across_A": 2.12, "interface_dipole_eV": null, "alignment": "straddling (type I), with the lower conduction edge in PbS and the higher valence edge in PbS"}, "standard_errors": {}, "definitions": {"valence_offset_eV": "The film's valence edge less the substrate's.", "conduction_offset_eV": "The film's conduction edge less the substrate's.", "work_of_separation_J_per_m2": "The energy to part the interface into two relaxed slabs, with the film still strained.", "shortest_distance_across_A": "The shortest distance between an atom of the substrate and one of the film.", "interface_dipole_eV": "How far joining raises the film's levels against the substrate's, from where a common vacuum level puts them."}, "search": ["Si ends, before relaxing and in one cell of its face, in Si, Si at 1.4 Å, Si at 2.7 Å", "PbS ends, before relaxing and in one cell of its face, in PbS, PbS at 3.0 Å", "the far face of Si, away from the interface, is capped with hydrogen, which the count of atoms includes"], "other_endings": [], "bonding": "shortest distance across 2.12 Å (S–Si, the film's atom first); contacts within 1.17 times their covalent radii and 0.7 Å of both atoms' shortest: S–Si 2.7 per nm² at 2.12–2.17 Å, Pb–Si 4.1 per nm² at 2.78–2.86 Å", "structure": {"cell_A": [[3.84, 7.681, 0.0], [-7.681, 3.84, 0.0], [0.0, 0.0, 60.48]], "symbols": "Si Si Si Si Si Si Si Si Si Si Si Si Si Si Si Si Si H H Si Si Si Si Si Si Si Si Si Si Si Si Si Si Si Si Si H H Si Si Si Si Si Si Si Si Si Si Si Si Si Si Si Si Si H H Si Si Si Si Si Si Si Si Si Si Si Si Si Si Si Si Si H H Si Si Si Si Si Si Si Si Si Si Si Si Si Si Si Si Si H H Pb S Pb S Pb S Pb S Pb S Pb S Pb S Pb S Pb S Pb S Pb S Pb S Pb S Pb S Pb S Pb S Pb S Pb S Pb S Pb S Pb S Pb S Pb S Pb S Pb S Pb S Pb S Pb S Pb S Pb S Pb S Pb S", "substrate_atoms": 95, "positions_from_the_learned_potential_A": [[-1.92, 6.06, 8.34], [-3.84, 5.74, 9.64], [-3.84, 3.82, 10.99], [-1.92, 3.84, 12.35], [-1.92, 5.76, 13.7], [-3.84, 5.76, 15.06], [-3.84, 3.84, 16.42], [-1.92, 3.84, 17.78], [-1.92, 5.76, 19.13], [-3.84, 5.76, 20.49], [-3.84, 3.84, 21.85], [-1.92, 3.84, 23.21], [-1.92, 5.76, 24.57], [-3.85, 5.68, 25.93], [-3.85, 3.81, 27.4], [-1.84, 3.86, 28.69], [-2.17, 5.77, 30.04], [-1.93, 7.53, 8.12], [-1.92, 5.5, 6.97], [-1.92, 9.9, 8.34], [-3.84, 9.58, 9.64], [-3.84, 7.66, 10.99], [-1.92, 7.68, 12.35], [-1.92, 9.6, 13.7], [-3.84, 9.6, 15.06], [-3.84, 7.68, 16.42], [-1.92, 7.68, 17.78], [-1.92, 9.6, 19.13], [-3.84, 9.6, 20.49], [-3.84, 7.68, 21.85], [-1.92, 7.68, 23.21], [-1.92, 9.6, 24.57], [-3.84, 9.55, 25.9], [-3.89, 7.59, 27.25], [-2.01, 7.66, 28.63], [-2.63, 9.54, 29.89], [-5.77, 3.69, 8.12], [-1.92, 9.34, 6.97], [-5.76, 6.06, 8.34], [-0.0, 1.9, 9.64], [-3.84, 11.5, 10.99], [-5.76, 3.84, 12.35], [-5.76, 5.76, 13.7], [0.0, 1.92, 15.06], [0.0, 0.0, 16.42], [-5.76, 3.84, 17.78], [-5.76, 5.76, 19.13], [0.0, 1.92, 20.49], [-7.68, 3.84, 21.85], [-5.76, 3.84, 23.21], [-5.76, 5.76, 24.57], [0.01, 1.98, 25.9], [-7.64, 3.84, 27.15], [-5.88, 3.82, 28.69], [-6.38, 5.77, 29.97], [-5.77, 7.53, 8.12], [-5.76, 5.5, 6.97], [1.92, 6.06, 8.34], [-0.0, 5.74, 9.64], [0.0, 3.82, 10.99], [1.92, 3.84, 12.35], [1.92, 5.76, 13.7], [0.0, 5.76, 15.06], [-0.0, 3.84, 16.42], [1.92, 3.84, 17.78], [1.92, 5.76, 19.13], [0.0, 5.76, 20.49], [0.0, 3.84, 21.85], [-5.76, 7.68, 23.21], [1.92, 5.76, 24.57], [0.0, 5.82, 25.92], [0.02, 3.92, 27.27], [1.9, 3.84, 28.68], [2.64, 5.77, 29.87], [1.91, 7.53, 8.12], [1.92, 5.5, 6.97], [-1.92, 2.22, 8.34], [-0.0, 9.58, 9.64], [0.0, 7.66, 10.99], [1.92, 7.68, 12.35], [-1.92, 1.92, 13.7], [-3.84, 1.92, 15.06], [-0.0, 7.68, 16.42], [1.92, 7.68, 17.78], [-1.92, 1.92, 19.13], [-3.84, 1.92, 20.49], [0.0, 7.68, 21.85], [1.92, 7.68, 23.21], [-1.92, 1.92, 24.57], [-3.84, 1.92, 25.97], [0.0, 7.7, 27.37], [2.05, 7.65, 28.59], [-1.24, 1.88, 29.86], [-1.93, 3.69, 8.12], [-1.92, 1.66, 6.97], [-4.82, 7.52, 53.51], [0.05, 2.52, 53.48], [0.02, 2.63, 50.72], [-4.77, 7.4, 50.75], [-4.78, 7.43, 47.62], [0.02, 2.63, 47.62], [0.02, 2.63, 44.66], [-4.78, 7.43, 44.66], [-4.78, 7.43, 41.7], [0.02, 2.63, 41.7], [0.02, 2.63, 38.74], [-4.78, 7.43, 38.74], [-4.67, 7.55, 35.72], [-0.14, 2.53, 35.78], [0.14, 2.54, 32.84], [-4.35, 7.76, 32.87], [-6.74, 3.68, 53.51], [1.97, 6.36, 53.48], [1.94, 6.47, 50.72], [-6.69, 3.56, 50.75], [-6.7, 3.59, 47.62], [1.94, 6.47, 47.62], [1.94, 6.47, 44.66], [-6.7, 3.59, 44.66], [-6.7, 3.59, 41.7], [1.94, 6.47, 41.7], [1.94, 6.47, 38.74], [-6.7, 3.59, 38.74], [-6.83, 3.59, 35.75], [2.08, 6.4, 35.93], [1.9, 6.48, 32.46], [-7.04, 3.71, 32.97], [-0.98, 5.6, 53.51], [-3.79, 4.44, 53.48], [-3.82, 4.55, 50.72], [-0.93, 5.48, 50.75], [-0.94, 5.51, 47.62], [-3.82, 4.55, 47.62], [-3.82, 4.55, 44.66], [-0.94, 5.51, 44.66], [-0.94, 5.51, 41.7], [-3.82, 4.55, 41.7], [-3.82, 4.55, 38.74], [-0.94, 5.51, 38.74], [-1.08, 5.56, 35.88], [-3.64, 4.49, 35.87], [-4.2, 5.21, 31.91], [-0.95, 5.94, 31.8], [-2.9, 1.76, 53.51], [-1.87, 8.28, 53.48], [-1.9, 8.39, 50.72], [-2.85, 1.64, 50.75], [-2.86, 1.67, 47.62], [-1.9, 8.39, 47.62], [-1.9, 8.39, 44.66], [-2.86, 1.67, 44.66], [-2.86, 1.67, 41.7], [-1.9, 8.39, 41.7], [-1.9, 8.39, 38.74], [-2.86, 1.67, 38.74], [-2.87, 1.79, 35.9], [-1.98, 8.29, 35.93], [-1.82, 8.83, 32.49], [-2.29, 1.81, 31.75]], "relaxed_positions_A": [[-1.92, 6.06, 8.34], [-3.84, 5.74, 9.64], [-3.84, 3.82, 10.99], [-1.92, 3.84, 12.35], [-1.92, 5.76, 13.7], [-3.84, 5.76, 15.06], [-3.84, 3.84, 16.42], [-1.92, 3.84, 17.78], [-1.92, 5.76, 19.13], [-3.84, 5.76, 20.49], [-3.84, 3.84, 21.85], [-1.92, 3.84, 23.21], [-1.92, 5.76, 24.57], [-3.85, 5.68, 25.92], [-3.85, 3.82, 27.4], [-1.85, 3.84, 28.7], [-1.98, 5.77, 30.05], [-1.93, 7.53, 8.12], [-1.92, 5.5, 6.97], [-1.92, 9.9, 8.34], [-3.84, 9.58, 9.64], [-3.84, 7.66, 10.99], [-1.92, 7.68, 12.35], [-1.92, 9.6, 13.7], [-3.84, 9.6, 15.06], [-3.84, 7.68, 16.42], [-1.92, 7.68, 17.78], [-1.92, 9.6, 19.13], [-3.84, 9.6, 20.49], [-3.84, 7.68, 21.85], [-1.92, 7.68, 23.21], [-1.92, 9.6, 24.57], [-3.84, 9.54, 25.91], [-3.87, 7.58, 27.26], [-1.99, 7.66, 28.65], [-2.62, 9.56, 29.88], [-5.77, 3.69, 8.12], [-1.92, 9.34, 6.97], [-5.76, 6.06, 8.34], [-0.0, 1.9, 9.64], [-3.84, 11.5, 10.99], [-5.76, 3.84, 12.35], [-5.76, 5.76, 13.7], [0.0, 1.92, 15.06], [0.0, 0.0, 16.42], [-5.76, 3.84, 17.78], [-5.76, 5.76, 19.13], [0.0, 1.92, 20.49], [-7.68, 3.84, 21.85], [-5.76, 3.84, 23.21], [-5.76, 5.76, 24.57], [0.01, 1.98, 25.91], [-7.66, 3.84, 27.15], [-5.87, 3.83, 28.67], [-6.44, 5.78, 29.92], [-5.77, 7.53, 8.12], [-5.76, 5.5, 6.97], [1.92, 6.06, 8.34], [-0.0, 5.74, 9.64], [0.0, 3.82, 10.99], [1.92, 3.84, 12.35], [1.92, 5.76, 13.7], [0.0, 5.76, 15.06], [0.0, 3.84, 16.42], [1.92, 3.84, 17.78], [1.92, 5.76, 19.13], [0.0, 5.76, 20.49], [0.0, 3.84, 21.85], [-5.76, 7.68, 23.21], [1.92, 5.76, 24.57], [-0.0, 5.82, 25.92], [0.03, 3.93, 27.27], [1.91, 3.83, 28.67], [2.66, 5.76, 29.83], [1.91, 7.53, 8.12], [1.92, 5.5, 6.97], [-1.92, 2.22, 8.34], [-0.0, 9.58, 9.64], [0.0, 7.66, 10.99], [1.92, 7.68, 12.35], [-1.92, 1.92, 13.7], [-3.84, 1.92, 15.06], [0.0, 7.68, 16.42], [1.92, 7.68, 17.78], [-1.92, 1.92, 19.13], [-3.84, 1.92, 20.49], [0.0, 7.68, 21.85], [1.92, 7.68, 23.21], [-1.92, 1.92, 24.57], [-3.84, 1.93, 25.98], [0.01, 7.7, 27.36], [2.03, 7.66, 28.59], [-1.26, 1.88, 29.86], [-1.93, 3.69, 8.12], [-1.92, 1.66, 6.97], [-4.84, 7.52, 53.38], [0.03, 2.53, 53.35], [0.0, 2.63, 50.59], [-4.79, 7.4, 50.62], [-4.8, 7.43, 47.49], [-0.0, 2.63, 47.49], [-0.0, 2.63, 44.53], [-4.8, 7.43, 44.53], [-4.8, 7.43, 41.57], [-0.0, 2.63, 41.57], [-0.0, 2.63, 38.61], [-4.8, 7.43, 38.61], [-4.69, 7.53, 35.66], [-0.14, 2.54, 35.68], [0.13, 2.68, 32.83], [-4.37, 7.69, 32.8], [-6.76, 3.68, 53.38], [1.95, 6.37, 53.35], [1.92, 6.47, 50.59], [-6.71, 3.56, 50.62], [-6.72, 3.59, 47.49], [1.92, 6.47, 47.49], [1.92, 6.47, 44.53], [-6.72, 3.59, 44.53], [-6.72, 3.59, 41.57], [1.92, 6.47, 41.57], [1.92, 6.47, 38.61], [-6.72, 3.59, 38.61], [-6.83, 3.6, 35.68], [2.04, 6.41, 35.75], [1.98, 6.54, 32.41], [-6.92, 3.81, 32.85], [-1.0, 5.6, 53.38], [-3.81, 4.45, 53.35], [-3.84, 4.55, 50.59], [-0.95, 5.48, 50.62], [-0.96, 5.51, 47.49], [-3.84, 4.55, 47.49], [-3.84, 4.55, 44.53], [-0.96, 5.51, 44.53], [-0.96, 5.51, 41.57], [-3.84, 4.55, 41.57], [-3.84, 4.55, 38.61], [-0.96, 5.51, 38.61], [-1.09, 5.57, 35.77], [-3.68, 4.5, 35.73], [-4.37, 5.18, 31.77], [-0.92, 5.99, 31.88], [-2.92, 1.76, 53.38], [-1.89, 8.29, 53.35], [-1.92, 8.39, 50.59], [-2.87, 1.64, 50.62], [-2.88, 1.67, 47.49], [-1.92, 8.39, 47.49], [-1.92, 8.39, 44.53], [-2.88, 1.67, 44.53], [-2.88, 1.67, 41.57], [-1.92, 8.39, 41.57], [-1.92, 8.39, 38.61], [-2.88, 1.67, 38.61], [-2.9, 1.79, 35.78], [-1.98, 8.31, 35.79], [-1.83, 8.79, 32.52], [-2.29, 1.79, 31.77]], "largest_force_eV_per_A": 0.054}, "notes_on_the_results": {"warnings": ["Spin–orbit coupling may close or invert PbS's gap, so its edges may be out by a few tenths of an eV.", "The joined cell has next to no gap in r²SCAN, so the offsets depend on how the states there are filled.", "The joined cell has rearranged, moving an atom of Pb in PbS by 1.2 Å, and another search could end elsewhere.", "The comparison with measurements had no search of the whole zone, and took every spin–orbit shift from r²SCAN, so it doesn't test how the edges of PbS are found here."], "why_null": "Values of bare_ionisation_energy_eV, bare_electron_affinity_eV, work_of_separation_J_per_m2 and interface_dipole_eV that aren't known to be sound are left out."}, "run_times": ["structure search with the learned potential PET-MAD and D3 (159 atoms): 241 s on 16 vCPUs (AMD EPYC).", "r²SCAN+rVV10 potentials and edges of a bulk crystal in our DFT code, 2 runs (2 atoms): 5 s each on 16 vCPUs (AMD EPYC, Intel Xeon).", "HSE06 band edges of a bulk crystal in our DFT code, 2 runs (2 atoms): 6 to 8 s each on 16 vCPUs (AMD EPYC, Intel Xeon).", "r²SCAN+rVV10 relaxation of a slab in our DFT code, 3 runs (64 to 159 atoms): 33 to 295 s each on 16 vCPUs (AMD EPYC, Intel Xeon).", "r²SCAN+rVV10 single point of a slab in our DFT code, 3 runs (64 to 159 atoms): 77 to 267 s each on 16 vCPUs (AMD EPYC).", "HSE06 band edges of Si, at listed points and over the zone, in our DFT code (2 atoms): 7 s on 16 vCPUs (AMD EPYC).", "HSE06 band edges of PbS, at listed points and over the zone, in our DFT code (2 atoms): 9 s on 16 vCPUs (AMD EPYC).", "HSE06 band edges of PbS over the zone, without and with spin–orbit coupling, each started from r²SCAN, in our DFT code (2 atoms): 54 s on 16 vCPUs (Intel Xeon)."]}